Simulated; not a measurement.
{"formula": "LaScGa6", "space_group": "P4/mmm", "property": "Bader charges", "method": {"name": "r²SCAN, with Bader's analysis of the density", "program": "our DFT code", "known_error": "In our tests on over 100 crystals, our DFT code's and VASP's mean charges of an element differed by 0.01 e in the median, and by about 0.3 e at most, in perchlorates, where our DFT code's match a calculation with all the electrons."}, "notes": ["Sites are numbered by element in the order of the structure's list, and are given only where an element's atoms differ by 0.05 e or more.", "A Bader charge is not an oxidation state: in a salt it's usually smaller, and in an alloy it also counts how the atoms share the space.", "Our own script averages the atoms' charges, and gives any maximum of the density on a bond between two like atoms of a non-metal or metalloid to those atoms.", "Electrons between the atoms, as in an electride, count as an atom's unless the density has a maximum there."], "values": {"mean_charges_e": {"La": 1.21, "Sc": 1.42, "Ga": -0.44}, "charges_of_unlike_sites_e": {"Ga1": -0.39, "Ga2": -0.41, "Ga3": -0.46}, "mean_basin_volumes_Å3": {"La": 21.0, "Sc": 11.8, "Ga": 20.6}}, "structure": {"cell": {"a": 4.288, "c": 8.487}, "sites": [["La", "1a", 0, 0, 0], ["Sc", "1b", 0, 0, 0.5], ["Ga", "1c", 0.5, 0.5, 0], ["Ga", "1d", 0.5, 0.5, 0.5], ["Ga", "4i", 0, 0.5, 0.2692]], "relaxed_in": "r²SCAN", "starting_structure": "a guess, made by putting other elements into a known structure and scaling its cell"}, "ground_state": {"method": "r²SCAN", "program": "our DFT code", "energy_above_hull_meV_per_atom": 125, "magnetic_order": "none"}, "run_times": {"this_property": ["Our DFT code, r²SCAN single point with Bader charges (8 atoms, 512 k-points): 16 s on 4 vCPUs (AMD EPYC)."]}}